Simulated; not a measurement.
{"material": "amorphous Si₈₆Ta₁₄ oxynitride with 7% N", "family": "silicate, aluminate and oxynitride glasses", "design": {"Al": 0, "Mg": 0, "Sr": 0, "La": 0, "Y": 0, "Sc": 0, "Ta": 14, "Ti": 0, "nitrogen": 7}, "nominal_atomic_percent": {"Si": 28.67, "Ta": 4.67, "O": 62.0, "N": 4.67}, "method": "One small cell of this glass, which a learned potential quenched from the melt. r²SCAN in the DFT code relaxed the atoms without spin, in a cell whose volume the potential had set, and HSE06 was run on the result. A gap lies between a cell's highest filled and lowest empty levels at Γ, so tail and defect states count. The formation energy is from the elements' crystals and O₂ and N₂ molecules, with no correction. The quench is many orders of magnitude faster than any real melt's, and the glass has no hydrogen or pores, so a deposited film may be denser or lighter. This composition may crystallise, unmix or lose nitrogen when it is really melted.", "check_against_measurements": "None of these values has been checked against measurements.", "atoms_in_the_cell": {"N": 4, "O": 50, "Si": 23, "Ta": 4}, "shows_crystalline_order": false, "formation_energy_ev_per_atom": -2.771, "r2scan_gap_ev": 3.258, "hse06_gap_ev": 4.266, "relaxation": {"converged": true, "steps": 7, "energy_change_ev": -0.181, "largest_force_left_ev_per_angstrom": 0.048}, "structure_from_the_learned_potential": {"cubic_cell_side_angstrom": 10.723, "positions_angstrom": {"N": [[4.108, 6.749, 10.022], [0.521, 7.427, 3.214], [2.474, 1.893, 3.126], [8.161, 0.518, 8.418]], "O": [[7.387, 4.224, 5.383], [10.519, 9.335, 5.286], [5.541, 5.555, 1.204], [2.743, 6.689, 7.663], [9.619, 2.938, 1.458], [4.885, 4.634, 6.008], [7.465, 9.568, 0.473], [1.861, 8.974, 6.806], [4.869, 9.279, 0.401], [8.726, 7.742, 9.731], [4.643, 10.619, 4.269], [9.875, 9.99, 10.226], [0.308, 6.455, 0.49], [10.685, 10.587, 7.744], [6.437, 2.295, 7.921], [7.837, 2.62, 10.254], [0.013, 6.155, 8.466], [4.743, 4.395, 9.526], [2.539, 8.372, 0.913], [2.613, 4.189, 4.66], [3.835, 2.111, 5.663], [8.745, 2.126, 6.143], [7.04, 0.623, 4.763], [1.492, 0.563, 5.702], [5.524, 4.651, 3.533], [6.393, 6.61, 4.9], [9.503, 3.502, 4.046], [7.14, 8.739, 6.075], [9.45, 5.509, 2.32], [2.447, 9.587, 3.631], [8.753, 7.659, 4.244], [9.803, 4.364, 10.047], [2.878, 3.972, 7.373], [6.57, 8.948, 3.577], [9.739, 4.49, 6.561], [6.08, 0.289, 2.122], [6.834, 5.97, 9.671], [5.981, 0.799, 10.234], [3.793, 6.732, 2.967], [6.471, 8.226, 8.465], [9.376, 8.166, 1.479], [4.465, 8.382, 6.763], [3.159, 8.976, 9.06], [10.233, 1.755, 9.726], [5.792, 10.556, 7.194], [0.908, 4.139, 2.661], [8.338, 6.519, 7.486], [3.38, 4.29, 2.112], [10.568, 6.837, 5.923], [1.698, 4.778, 9.85]], "Si": [[9.763, 0.346, 8.999], [4.543, 5.334, 2.454], [0.736, 10.056, 6.418], [7.59, 7.1, 8.807], [7.233, 7.954, 4.662], [9.406, 2.89, 10.569], [6.073, 5.038, 4.986], [3.716, 8.334, 10.458], [10.038, 4.006, 2.62], [5.928, 8.965, 7.132], [6.073, 10.346, 0.634], [7.049, 1.585, 9.292], [5.387, 5.687, 10.331], [10.249, 6.858, 1.872], [0.223, 5.477, 9.919], [9.851, 6.008, 7.115], [3.542, 3.682, 5.912], [8.868, 8.886, 0.13], [10.31, 7.837, 4.673], [3.061, 8.273, 7.583], [2.339, 3.555, 3.149], [6.124, 10.522, 3.681], [8.872, 3.606, 5.52]], "Ta": [[2.96, 0.777, 4.477], [3.166, 5.222, 8.796], [7.239, 1.054, 6.699], [2.372, 8.017, 2.746]]}}, "structure_relaxed_by_dft": {"cubic_cell_side_angstrom": 10.723, "positions_angstrom": {"N": [[4.118, 6.769, 10.026], [0.514, 7.42, 3.209], [2.534, 1.895, 3.181], [8.163, 0.551, 8.443]], "O": [[7.402, 4.244, 5.34], [10.525, 9.325, 5.296], [5.568, 5.535, 1.208], [2.675, 6.748, 7.754], [9.572, 2.904, 1.467], [4.917, 4.661, 6.019], [7.484, 9.586, 0.423], [1.876, 9.042, 6.83], [4.898, 9.288, 0.422], [8.705, 7.688, 9.742], [4.672, 10.651, 4.232], [9.895, 9.935, 10.181], [0.31, 6.46, 0.491], [10.661, 10.615, 7.719], [6.388, 2.27, 7.926], [7.822, 2.661, 10.221], [10.718, 6.142, 8.472], [4.695, 4.402, 9.558], [2.561, 8.401, 0.932], [2.668, 4.227, 4.608], [3.825, 2.149, 5.688], [8.715, 2.147, 6.176], [7.056, 0.613, 4.79], [1.439, 0.602, 5.653], [5.47, 4.583, 3.529], [6.371, 6.608, 4.797], [9.528, 3.481, 4.056], [7.108, 8.698, 6.064], [9.452, 5.48, 2.307], [2.508, 9.476, 3.724], [8.759, 7.65, 4.259], [9.825, 4.344, 10.072], [2.869, 4.046, 7.33], [6.606, 8.97, 3.545], [9.742, 4.486, 6.558], [6.15, 0.319, 2.116], [6.813, 5.921, 9.641], [5.976, 0.808, 10.239], [3.796, 6.713, 2.94], [6.465, 8.203, 8.463], [9.357, 8.144, 1.471], [4.439, 8.378, 6.796], [3.173, 9.039, 9.097], [10.22, 1.727, 9.768], [5.804, 10.536, 7.212], [0.903, 4.084, 2.63], [8.328, 6.5, 7.48], [3.359, 4.286, 2.049], [10.568, 6.835, 5.934], [1.709, 4.795, 9.874]], "Si": [[9.771, 0.338, 8.999], [4.538, 5.307, 2.431], [0.734, 10.098, 6.401], [7.568, 7.067, 8.801], [7.222, 7.959, 4.635], [9.392, 2.875, 10.576], [6.072, 5.034, 4.947], [3.744, 8.36, 10.465], [10.028, 3.969, 2.614], [5.913, 8.947, 7.136], [6.095, 10.361, 0.642], [7.034, 1.59, 9.306], [5.372, 5.688, 10.339], [10.233, 6.842, 1.874], [0.226, 5.472, 9.927], [9.842, 5.997, 7.114], [3.56, 3.737, 5.886], [8.869, 8.865, 0.106], [10.312, 7.836, 4.682], [3.046, 8.321, 7.637], [2.356, 3.553, 3.12], [6.163, 10.545, 3.676], [8.873, 3.599, 5.518]], "Ta": [[3.005, 0.799, 4.536], [3.149, 5.234, 8.792], [7.227, 1.057, 6.726], [2.382, 7.994, 2.745]]}}, "run_times": ["a learned potential's quench at 7 K/ps in LAMMPS, 4 melts to a run, 4 runs (399 to 402 atoms): 3,811 to 4,824 s each on 4 vCPUs (AMD EPYC).", "a learned potential's quench of 6 small cells in LAMMPS (81 atoms): 184 s on 4 vCPUs (AMD EPYC).", "r²SCAN relaxation, 6 runs (78 to 81 atoms): 47 to 98 s each on 16 vCPUs (Intel Xeon).", "r²SCAN single point, 6 runs (78 to 81 atoms): 8 to 25 s each on 16 vCPUs (Intel Xeon).", "HSE06 single point, 6 runs (78 to 81 atoms): 17 to 51 s each on 16 vCPUs (Intel Xeon)."]}